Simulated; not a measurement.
{"formula": "LaAl2B28", "space_group": "P1", "property": "Bader charges", "method": {"name": "r²SCAN, with Bader's analysis of the density", "program": "our DFT code", "known_error": "In our tests on over 100 crystals, our DFT code's and VASP's mean charges of an element differed by 0.01 e in the median, and by about 0.3 e at most, in perchlorates, where our DFT code's match a calculation with all the electrons."}, "notes": ["Sites are numbered by element in the order of the structure's list, and are given only where an element's atoms differ by 0.05 e or more.", "A Bader charge is not an oxidation state: in a salt it's usually smaller, and in an alloy it also counts how the atoms share the space.", "Our own script averages the atoms' charges, and gives any maximum of the density on a bond between two like atoms of a non-metal or metalloid to those atoms."], "caution": "The crystal's structure or ground state is in some doubt; see the notes after the results.", "values": {"mean_charges_e": {"La": 1.69, "Al": 2.18, "B": -0.22}, "charges_of_unlike_sites_e": {"La1": 1.74, "La2": 1.65, "Al1": 2.43, "Al2": 2.43, "Al3": 2.43, "Al4": 1.43, "B1": 0.0, "B2": -0.18, "B3": -0.16, "B4": -0.08, "B5": -0.07, "B6": -0.01, "B7": -0.12, "B8": -0.05, "B9": -0.12, "B10": -0.07, "B11": -0.37, "B12": -0.3, "B13": -0.73, "B14": 0.05, "B15": -0.12, "B16": -0.13, "B17": -0.21, "B18": -0.41, "B19": -0.12, "B20": -0.07, "B21": -0.43, "B22": -0.26, "B23": 0.03, "B24": -0.07, "B25": -0.14, "B26": -0.08, "B27": -0.7, "B28": -0.44, "B29": -0.92, "B30": -0.21, "B31": -0.64, "B32": -0.18, "B33": -0.17, "B34": 0.02, "B35": -0.37, "B36": -0.28, "B37": -0.14, "B38": -0.08, "B39": -0.91, "B40": -0.15, "B41": -0.2, "B42": -0.13, "B43": -0.65, "B44": 0.04, "B45": -0.41, "B46": -0.28, "B47": -0.14, "B48": -0.07, "B49": 0.01, "B50": -0.18, "B51": -0.14, "B52": -0.22, "B53": -0.11, "B54": -0.19, "B55": -0.13, "B56": 0.04}, "mean_basin_volumes_Å3": {"La": 17.3, "Al": 5.5, "B": 8.0}}, "structure": {"cell": {"a": 7.291, "b": 7.322, "c": 10.969, "alpha": 103.92, "beta": 100.26, "gamma": 111.17}, "sites": [["La", "1a", -0.0025, -0.0004, 0.0008], ["La", "1a", 0.2043, 0.4865, 0.2861], ["Al", "1a", 0.5685, 0.1927, 0.6247], ["Al", "1a", 0.5971, 0.4845, 0.8839], ["Al", "1a", 0.6184, 0.7698, 0.1554], ["Al", "1a", 0.9511, 0.463, 0.5143], ["B", "1a", 0.2031, 0.6028, 0.7785], ["B", "1a", 0.204, 0.2565, 0.4447], ["B", "1a", 0.2017, 0.0981, 0.2818], ["B", "1a", 0.2059, 0.7592, 0.9397], ["B", "1a", 0.2205, 0.1165, 0.5551], ["B", "1a", 0.2212, 0.3683, 0.8017], ["B", "1a", 0.2252, 0.6197, 0.0566], ["B", "1a", 0.2269, 0.8727, 0.3055], ["B", "1a", 0.2315, 0.3752, 0.9713], ["B", "1a", 0.2362, 0.8744, 0.4721], ["B", "1a", 0.351, 0.6105, 0.9334], ["B", "1a", 0.3566, 0.1131, 0.4313], ["B", "1a", 0.3704, 0.2845, 0.7143], ["B", "1a", 0.3772, 0.6862, 0.6901], ["B", "1a", 0.3856, 0.526, 0.5354], ["B", "1a", 0.3817, 0.0257, 0.0301], ["B", "1a", 0.3808, 0.1873, 0.1919], ["B", "1a", 0.3803, 0.799, 0.2184], ["B", "1a", 0.4017, 0.2889, 0.0564], ["B", "1a", 0.4059, 0.7898, 0.5568], ["B", "1a", 0.5214, 0.5278, 0.6842], ["B", "1a", 0.517, 0.0285, 0.1866], ["B", "1a", 0.5608, 0.1953, 0.9718], ["B", "1a", 0.5629, 0.9462, 0.725], ["B", "1a", 0.5646, 0.4494, 0.227], ["B", "1a", 0.5743, 0.7014, 0.4787], ["B", "1a", 0.5708, 0.1852, 0.814], ["B", "1a", 0.5826, 0.6985, 0.3202], ["B", "1a", 0.6108, 0.7837, 0.9632], ["B", "1a", 0.6294, 0.7778, 0.8023], ["B", "1a", 0.625, 0.286, 0.4648], ["B", "1a", 0.6292, 0.0297, 0.0546], ["B", "1a", 0.6433, 0.5326, 0.5578], ["B", "1a", 0.6305, 0.2779, 0.3068], ["B", "1a", 0.6741, 0.4461, 0.0949], ["B", "1a", 0.6865, 0.9506, 0.5956], ["B", "1a", 0.7911, 0.1854, 0.224], ["B", "1a", 0.8026, 0.6939, 0.7257], ["B", "1a", 0.821, 0.6779, 0.0676], ["B", "1a", 0.8133, 0.452, 0.2508], ["B", "1a", 0.8149, 0.2903, 0.0888], ["B", "1a", 0.8216, 0.9531, 0.7468], ["B", "1a", 0.8221, 0.1867, 0.5631], ["B", "1a", 0.8287, 0.7932, 0.5913], ["B", "1a", 0.8429, 0.3659, 0.8445], ["B", "1a", 0.8444, 0.8651, 0.3507], ["B", "1a", 0.9625, 0.1003, 0.3093], ["B", "1a", 0.9687, 0.6086, 0.8088], ["B", "1a", 0.9731, 0.106, 0.4777], ["B", "1a", 0.9757, 0.6048, 0.9753], ["B", "1a", 0.9748, 0.3633, 0.7234], ["B", "1a", 0.9765, 0.8585, 0.2279], ["B", "1a", 0.9944, 0.2211, 0.8357], ["B", "1a", 0.9948, 0.3805, 0.9985], ["B", "1a", 0.9934, 0.7207, 0.3408], ["B", "1a", 0.9985, 0.8759, 0.5016]], "relaxed_in": "r²SCAN", "starting_structure": "a guess, made by putting other elements into another crystal's structure, and relaxing or resizing it with learned potentials"}, "ground_state": {"method": "r²SCAN", "program": "our DFT code", "energy_above_hull_meV_per_atom": 15, "magnetic_order": "none"}, "notes_on_the_results": {"notes": ["The remaining notes are on the crystal's structure and ground state.", "The crystal's relaxation moved far from the starting structure.", "In r²SCAN, a gap as narrow as this crystal's is often half the real one, or less."]}, "run_times": {"this_property": ["Our DFT code, r²SCAN single point with Bader charges (62 atoms, 75 k-points): 56 s on 16 vCPUs (AMD EPYC)."]}}